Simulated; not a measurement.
{"series": "Adsorption of trimethylsilyl compounds, Me3SiX, on bare bixbyite Y₂O₃(111)", "what_changes": "the group X", "about": "These values are gathered from the members' own records, and the series may have further members that aren't given here. A pair of members is compared in the methods that have both. The methods disagree on it if two put it in opposite orders, each by more than any stated margin, and it's otherwise too close to tell if one is within that margin. Signs are counted likewise. A percentage is null where the mean size is within the margin. Agreement between methods doesn't show that they're right.", "quantities": [{"quantity": "adsorption energy, in eV", "methods_and_checks": ["Plane-wave PAW DFT, with one adsorbate in a periodic slab's cell. A learned potential proposed the poses, r²SCAN+rVV10 relaxed the best, and the other functionals took its lowest structure, which they relaxed again on metals and left as it was elsewhere, so another form may be lower in them. Each value is for the lowest structure found in which the adsorbate stays whole, counted from the clean slab and the free adsorbate, and is negative for binding. A member that reacted in every start, or in effect in its lowest structure, is missing. Reactions weren't searched for and no barrier was calculated, so a member with no remark on a lower product may be only metastable too. Members can also differ in their cell, as each one's coverage shows, and unlike surfaces in their slab's thickness and in how fully they're ended."], "members": [{"member": "SiHMe3", "note": "0.5 per nm²; H partly bonded to the surface's Y at 2.56 Å; the search also met a lower product of a reaction, at -2.10 eV in r²SCAN+rVV10; its class is unchecked against measurements", "r²SCAN+rVV10": -0.91, "rev-vdW-DF2": -0.78, "RPBE-D3": -0.82, "HSE06-D3": -1.09, "ωB97M-V": -0.95}, {"member": "SiMe4", "note": "0.5 per nm²; C bonded to the surface's Y at 3.02 Å; its class is unchecked against measurements", "r²SCAN+rVV10": -0.8, "rev-vdW-DF2": -0.64, "RPBE-D3": -0.76, "HSE06-D3": -0.98, "ωB97M-V": -0.84}, {"member": "SiMe3Cl", "note": "0.5 per nm²; Cl bonded to the surface's Y at 3.10 Å; the search also met a lower product of a reaction, at -3.74 eV in r²SCAN+rVV10; its class is unchecked against measurements", "r²SCAN+rVV10": -1.08, "rev-vdW-DF2": -0.96, "RPBE-D3": -0.92, "HSE06-D3": -1.22, "ωB97M-V": -1.17}, {"member": "SiMe3(NMe2)", "note": "0.5 per nm²; N bonded to the surface's Y at 2.77 Å; its class is unchecked against measurements", "r²SCAN+rVV10": -1.36, "rev-vdW-DF2": -1.15, "RPBE-D3": -1.27, "HSE06-D3": -1.56, "ωB97M-V": -1.44}, {"member": "SiMe3(NHSiMe3)", "note": "0.5 per nm²; N bonded to the surface's Y at 2.88 Å, hydrogen-bonded; its class is unchecked against measurements", "r²SCAN+rVV10": -1.58, "rev-vdW-DF2": -1.32, "RPBE-D3": -1.41, "HSE06-D3": -1.88, "ωB97M-V": -1.65}], "agreement": {"margin": 0.05, "all methods": {"on_each_member's_sign": {"agree": 5, "disagree": 0}, "on_each_pair's_order": {"agree": 10, "disagree": 0}}, "rev-vdW-DF2 against r²SCAN+rVV10": {"on_each_member's_sign": {"agree": 5, "disagree": 0}, "on_each_pair's_order": {"agree": 10, "disagree": 0}, "mean_difference": 0.176, "mean_absolute_difference_as_percent_of_the_mean_size": 15.4, "mean_absolute_difference_in_changes_between_members_as_percent_of_their_mean_size": 17.9}, "RPBE-D3 against r²SCAN+rVV10": {"on_each_member's_sign": {"agree": 5, "disagree": 0}, "on_each_pair's_order": {"agree": 10, "disagree": 0}, "mean_difference": 0.11, "mean_absolute_difference_as_percent_of_the_mean_size": 9.6, "mean_absolute_difference_in_changes_between_members_as_percent_of_their_mean_size": 16.4}, "HSE06-D3 against r²SCAN+rVV10": {"on_each_member's_sign": {"agree": 5, "disagree": 0}, "on_each_pair's_order": {"agree": 10, "disagree": 0}, "mean_difference": -0.2, "mean_absolute_difference_as_percent_of_the_mean_size": 17.5, "mean_absolute_difference_in_changes_between_members_as_percent_of_their_mean_size": 16.9}, "ωB97M-V against r²SCAN+rVV10": {"on_each_member's_sign": {"agree": 5, "disagree": 0}, "on_each_pair's_order": {"agree": 10, "disagree": 0}, "mean_difference": -0.064, "mean_absolute_difference_as_percent_of_the_mean_size": 5.6, "mean_absolute_difference_in_changes_between_members_as_percent_of_their_mean_size": 7.0}}}]}